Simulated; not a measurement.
{"series": "Wet etching of SiH₂(GeH₃)–GeH₃ by OH⁻", "what_changes": "the number of explicit waters", "about": "These values are gathered from the members' own records, and the series may have further members that aren't given here. A pair of members is compared in the methods that have both. The methods disagree on it if two put it in opposite orders, each by more than any stated margin, and it's otherwise too close to tell if one is within that margin. Signs are counted likewise. A percentage is null where the mean size is within the margin. Agreement between methods doesn't show that they're right.", "quantities": [{"quantity": "the free-energy barrier at 25 °C, in kJ/mol, as the largest rise from the separate reactants, their complex or an intermediate", "methods_and_checks": ["Each cluster is a free molecule, whose name gives the bond that breaks after a dash, or as atoms 1 and 2 of its SMILES, and one step's rate isn't a film's etch rate. The functionals' values are def2-TZVPD single points by PySCF 2.15.1, in SMD water unless another continuum is named, on B3LYP-D4's structures, which a learned potential proposed, and with B3LYP-D4's vibrations. Any CCSD(T) is Psi4 1.11's DLPNO, with MP2's correction to the basis limit and ωB97M-V's solvation. The separate reactants are the cluster alone, and the etchant with its waters, each at 1 mol/L but for water, which is pure. Every method's barrier is along the path whose top is the lowest found by ωB97M-V, though it may start from a minimum beside that path, and every method's highest free energy is on that same path, which needn't be the lowest by the other methods. These calculations missed their check against measurements. ωB97M-V's barriers are 13 kJ/mol (17%) off on average for molecules in water, and order 49 of 53 clearly different pairs rightly, but its differences are about as far off as the measured ones are large. Against films' etch rates it's 27 kJ/mol (30%) off for Si, Ge and their compounds, and 44 (54%) too low for metals' oxides. It orders only 24 of 35 clear pairs of films rightly, and wrongly makes nitride faster than silica in dilute HF, and Ge slower than Si in H₂O₂.", {"for": ["no further water molecules", "1 further water molecule"], "about": "The continuum alone hydrates a small ion too weakly, so with few waters the separate reactants lie too high, by tens of kJ/mol where there are none, and the levels above them are too low. The barrier can still be much higher, with so little water to carry a proton or hydrate the group that leaves."}, "Water's own path also runs in such a bath, so a barrier above water's doesn't mean that this etchant slows the step."], "members": [{"member": "no further water molecules", "note": "Associative.", "ωB97M-V": 27.4, "PBE0-D3(BJ)": 31.4, "r²SCAN-D4": 25.1, "LC-ωPBE-D3(BJ)": 33.3, "CCSD(T)": 33.4, "ωB97M-V in C-PCM": 28.0}, {"member": "1 further water molecule", "note": "Associative.", "ωB97M-V": 38.7, "PBE0-D3(BJ)": 42.9, "r²SCAN-D4": 37.9, "LC-ωPBE-D3(BJ)": 44.7, "CCSD(T)": 44.6, "ωB97M-V in C-PCM": 31.7}, {"member": "2 further water molecules", "note": "Associative.", "ωB97M-V": 41.3, "PBE0-D3(BJ)": 45.6, "r²SCAN-D4": 42.2, "LC-ωPBE-D3(BJ)": 51.3, "ωB97M-V in C-PCM": 34.9}, {"member": "3 further water molecules", "note": "Associative.", "ωB97M-V": 51.8, "PBE0-D3(BJ)": 55.9, "r²SCAN-D4": 51.5, "LC-ωPBE-D3(BJ)": 58.8, "CCSD(T)": 58.9, "ωB97M-V in C-PCM": 44.1}, {"member": "4 further water molecules", "note": "Associative.", "ωB97M-V": 57.3, "PBE0-D3(BJ)": 57.7, "r²SCAN-D4": 57.9, "LC-ωPBE-D3(BJ)": 62.9, "ωB97M-V in C-PCM": 47.5}, {"member": "6 further water molecules", "note": "Associative.", "ωB97M-V": 61.6, "PBE0-D3(BJ)": 62.4, "r²SCAN-D4": 58.4, "LC-ωPBE-D3(BJ)": 79.6, "ωB97M-V in C-PCM": 50.3}], "agreement": {"margin": 4.0, "all methods": {"on_each_member's_sign": {"agree": 6, "disagree": 0}, "on_each_pair's_order": {"agree": 11, "disagree": 0, "too_close_to_tell": 4}}, "PBE0-D3(BJ) against ωB97M-V": {"on_each_member's_sign": {"agree": 6, "disagree": 0}, "on_each_pair's_order": {"agree": 13, "disagree": 0, "too_close_to_tell": 2}, "mean_difference": 2.97, "mean_absolute_difference_as_percent_of_the_mean_size": 6.4, "mean_absolute_difference_in_changes_between_members_as_percent_of_their_mean_size": 12.6}, "r²SCAN-D4 against ωB97M-V": {"on_each_member's_sign": {"agree": 6, "disagree": 0}, "on_each_pair's_order": {"agree": 13, "disagree": 0, "too_close_to_tell": 2}, "mean_difference": -0.85, "mean_absolute_difference_as_percent_of_the_mean_size": 2.9, "mean_absolute_difference_in_changes_between_members_as_percent_of_their_mean_size": 12.5}, "LC-ωPBE-D3(BJ) against ωB97M-V": {"on_each_member's_sign": {"agree": 6, "disagree": 0}, "on_each_pair's_order": {"agree": 14, "disagree": 0, "too_close_to_tell": 1}, "mean_difference": 8.75, "mean_absolute_difference_as_percent_of_the_mean_size": 18.9, "mean_absolute_difference_in_changes_between_members_as_percent_of_their_mean_size": 31.7}, "ωB97M-V in C-PCM against ωB97M-V": {"on_each_member's_sign": {"agree": 6, "disagree": 0}, "on_each_pair's_order": {"agree": 11, "disagree": 0, "too_close_to_tell": 4}, "mean_difference": -6.93, "mean_absolute_difference_as_percent_of_the_mean_size": 15.4, "mean_absolute_difference_in_changes_between_members_as_percent_of_their_mean_size": 29.7}, "CCSD(T) against ωB97M-V": {"on_each_member's_sign": {"agree": 3, "disagree": 0}, "on_each_pair's_order": {"agree": 3, "disagree": 0}, "mean_difference": 6.33, "mean_absolute_difference_as_percent_of_the_mean_size": 16.1, "mean_absolute_difference_in_changes_between_members_as_percent_of_their_mean_size": 4.9}}}, {"quantity": "the path's highest free energy above the separate reactants at 25 °C, in kJ/mol", "methods_and_checks": ["Each cluster is a free molecule, whose name gives the bond that breaks after a dash, or as atoms 1 and 2 of its SMILES, and one step's rate isn't a film's etch rate. The functionals' values are def2-TZVPD single points by PySCF 2.15.1, in SMD water unless another continuum is named, on B3LYP-D4's structures, which a learned potential proposed, and with B3LYP-D4's vibrations. Any CCSD(T) is Psi4 1.11's DLPNO, with MP2's correction to the basis limit and ωB97M-V's solvation. The separate reactants are the cluster alone, and the etchant with its waters, each at 1 mol/L but for water, which is pure. Every method's barrier is along the path whose top is the lowest found by ωB97M-V, though it may start from a minimum beside that path, and every method's highest free energy is on that same path, which needn't be the lowest by the other methods. These calculations missed their check against measurements. ωB97M-V's barriers are 13 kJ/mol (17%) off on average for molecules in water, and order 49 of 53 clearly different pairs rightly, but its differences are about as far off as the measured ones are large. Against films' etch rates it's 27 kJ/mol (30%) off for Si, Ge and their compounds, and 44 (54%) too low for metals' oxides. It orders only 24 of 35 clear pairs of films rightly, and wrongly makes nitride faster than silica in dilute HF, and Ge slower than Si in H₂O₂.", {"for": ["no further water molecules", "1 further water molecule"], "about": "The continuum alone hydrates a small ion too weakly, so with few waters the separate reactants lie too high, by tens of kJ/mol where there are none, and the levels above them are too low. The barrier can still be much higher, with so little water to carry a proton or hydrate the group that leaves."}, "Water's own path also runs in such a bath, so a barrier above water's doesn't mean that this etchant slows the step."], "members": [{"member": "no further water molecules", "ωB97M-V": 27.4, "PBE0-D3(BJ)": 31.4, "r²SCAN-D4": 25.1, "LC-ωPBE-D3(BJ)": 33.3, "CCSD(T)": 33.4, "ωB97M-V in C-PCM": 18.0}, {"member": "1 further water molecule", "ωB97M-V": 38.7, "PBE0-D3(BJ)": 42.9, "r²SCAN-D4": 37.9, "LC-ωPBE-D3(BJ)": 44.7, "CCSD(T)": 44.6, "ωB97M-V in C-PCM": 31.7}, {"member": "2 further water molecules", "ωB97M-V": 41.3, "PBE0-D3(BJ)": 45.6, "r²SCAN-D4": 42.2, "LC-ωPBE-D3(BJ)": 51.3, "ωB97M-V in C-PCM": 34.9}, {"member": "3 further water molecules", "ωB97M-V": 51.8, "PBE0-D3(BJ)": 55.9, "r²SCAN-D4": 51.5, "LC-ωPBE-D3(BJ)": 58.8, "CCSD(T)": 58.9, "ωB97M-V in C-PCM": 44.1}, {"member": "4 further water molecules", "ωB97M-V": 57.3, "PBE0-D3(BJ)": 57.7, "r²SCAN-D4": 57.9, "LC-ωPBE-D3(BJ)": 62.9, "ωB97M-V in C-PCM": 47.5}, {"member": "6 further water molecules", "ωB97M-V": 61.6, "PBE0-D3(BJ)": 62.4, "r²SCAN-D4": 58.4, "LC-ωPBE-D3(BJ)": 79.6, "ωB97M-V in C-PCM": 50.3}], "agreement": {"margin": 4.0, "all methods": {"on_each_member's_sign": {"agree": 6, "disagree": 0}, "on_each_pair's_order": {"agree": 12, "disagree": 0, "too_close_to_tell": 3}}, "PBE0-D3(BJ) against ωB97M-V": {"on_each_member's_sign": {"agree": 6, "disagree": 0}, "on_each_pair's_order": {"agree": 13, "disagree": 0, "too_close_to_tell": 2}, "mean_difference": 2.97, "mean_absolute_difference_as_percent_of_the_mean_size": 6.4, "mean_absolute_difference_in_changes_between_members_as_percent_of_their_mean_size": 12.6}, "r²SCAN-D4 against ωB97M-V": {"on_each_member's_sign": {"agree": 6, "disagree": 0}, "on_each_pair's_order": {"agree": 13, "disagree": 0, "too_close_to_tell": 2}, "mean_difference": -0.85, "mean_absolute_difference_as_percent_of_the_mean_size": 2.9, "mean_absolute_difference_in_changes_between_members_as_percent_of_their_mean_size": 12.5}, "LC-ωPBE-D3(BJ) against ωB97M-V": {"on_each_member's_sign": {"agree": 6, "disagree": 0}, "on_each_pair's_order": {"agree": 14, "disagree": 0, "too_close_to_tell": 1}, "mean_difference": 8.75, "mean_absolute_difference_as_percent_of_the_mean_size": 18.9, "mean_absolute_difference_in_changes_between_members_as_percent_of_their_mean_size": 31.7}, "ωB97M-V in C-PCM against ωB97M-V": {"on_each_member's_sign": {"agree": 6, "disagree": 0}, "on_each_pair's_order": {"agree": 12, "disagree": 0, "too_close_to_tell": 3}, "mean_difference": -8.6, "mean_absolute_difference_as_percent_of_the_mean_size": 18.6, "mean_absolute_difference_in_changes_between_members_as_percent_of_their_mean_size": 14.6}, "CCSD(T) against ωB97M-V": {"on_each_member's_sign": {"agree": 3, "disagree": 0}, "on_each_pair's_order": {"agree": 3, "disagree": 0}, "mean_difference": 6.33, "mean_absolute_difference_as_percent_of_the_mean_size": 16.1, "mean_absolute_difference_in_changes_between_members_as_percent_of_their_mean_size": 4.9}}}]}